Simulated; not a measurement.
{"material": "R3m InGaZnO₄(11-20) on R-3 ZnPdF₆(01-12)", "family": "junctions of semiconductors and insulators", "design": {"substrate": "ZnPdF6", "film": "InGaZnO4", "fit": 1}, "method": "One abrupt interface between two stoichiometric slabs in vacuum, at 0 K, with the film strained to the substrate. Indices are on the axes of each space group's standard setting. Each crystal was relaxed beforehand in r²SCAN+rVV10 in VASP. The learned potential PET-MAD ranked its faces and endings, and with D3 chose the arrangement, and but for magnetic metals and some other magnets set the film's thinning and inner displacements and each slab's far face, which DFT holds as they are. r²SCAN+rVV10 in our DFT code (PAW, 480 eV, dipole correction) relaxed up to 6 Å on each side of the interface, and the same atoms of each slab alone, for up to three pairs of endings. The values are those of the pair with the highest work of separation less the cost of its two cuts, which is the potential's less what the bare slabs gain in DFT. Band edges are those of the unstrained bulk crystals in HSE06, plus any spin–orbit shift from r²SCAN in VASP, lined up by the atoms' potentials in each slab's middle, and followed to the interface along any field there.", "check_against_measurements": {"summary": "The valence offsets were compared with published measurements on 103 pairs, whatever face was measured, and the conduction offsets on 40, many of them derived from measured gaps. They were 0.91 and 0.93 eV off (root mean square). Half of the valence offsets were within 0.38 eV, but 19 missed by over 1 eV, and the worst by 3.9 eV. Sorted afterwards, those with a face that is said to be made neutral by a partly filled plane, or with a warning of a field, did no better than predicting no change, and those with a gap of over 6 eV were about 1.2 eV off. The work and the dipole are unchecked. About a fifth of the library was added after this comparison: most of its magnets, ordered alloys and semimetals, every crystal of over 24 atoms, and those with Pr, Nd or a noble gas.", "properties": {"valence offset": {"bar": "missed, with a mean error in a change of 0.92 eV, against a bar of 0.35 and 1.76 for predicting no change", "least_change_taken_as_resolved": "0.95 eV"}, "conduction offset": {"bar": "missed, with a mean error in a change of 0.70 eV, against a bar of 0.35 and 1.42 for predicting no change", "least_change_taken_as_resolved": "0.95 eV"}}}, "known_limit": "Our DFT code often warns that a k-mesh, which is shifted off Γ, lacks the crystal's symmetry. For 107 bulk crystals with that warning, the HSE06 gaps were within 0.1 eV of VASP's. Its effect on the slabs is untested.", "warnings": ["InGaZnO₄ is a small ordered cell, which stands for a crystal whose mixed atoms are usually disordered. Its gap and band edges may differ from a random one's by a few tenths of an eV.", "Nothing tests how far the two crystals would react in time, or whether this interface could be grown. Other faces, endings or oxygen contents can give very different values."], "caution": "Some of these results are doubtful; see the notes after them.", "substrate": {"formula": "ZnPdF6", "space_group": "R-3", "lattice_lengths_A": [4.864, 4.864, 13.649], "face": "(01-12)", "cells_in_the_ending": 1, "outer_planes_before_relaxing": "F, F₂ at 1.2 Å, ZnPd at 1.7 Å, F₂ at 2.3 Å (the cut goes through a plane of F₂, and leaves it partly filled, with F)", "on_the_relaxed_bare_face": "each element's outermost atom lies at a depth of 0.0 Å for F, 1.7 Å for Pd and 1.9 Å for Zn", "hse06_gap_eV": 3.9, "r2scan_rvv10_gap_without_spin_orbit_coupling_eV": 2.19, "spin_orbit_coupling_included": true, "bare_ionisation_energy_eV": 11.01, "bare_electron_affinity_eV": 7.11}, "film": {"formula": "InGaZnO4", "space_group": "R3m", "lattice_lengths_A": [3.31, 3.31, 25.721], "face": "(11-20)", "cells_in_the_ending": 1, "outer_planes_before_relaxing": "InGaZnO₄, InGaZnO₄ at 1.7 Å", "on_the_relaxed_bare_face": "each element's outermost atom lies at a depth of 0.0 Å for O, 0.2 Å for In, 0.3 Å for Ga and 0.4 Å for Zn", "note": "The lattice lengths are the unstrained crystal's, and the bare levels the strained film's.", "hse06_gap_eV": 2.99, "r2scan_rvv10_gap_without_spin_orbit_coupling_eV": 1.71, "spin_orbit_coupling_included": true, "bare_ionisation_energy_eV": 7.16, "bare_electron_affinity_eV": 4.18}, "fit": "2 cells of InGaZnO₄(11-20) on 4 of ZnPdF₆(01-12), with [2-201] along [2-1-10], in 104.0 Å² and 346 atoms; the film is strained by +3.6% and +2.1% in the plane and −2.5% along its normal", "values": {"valence_offset_eV": 2.49, "conduction_offset_eV": 1.57, "work_of_separation_J_per_m2": 0.77, "shortest_distance_across_A": 1.84, "interface_dipole_eV": -1.36, "alignment": "staggered (type II), with the lower conduction edge in ZnPdF₆ and the higher valence edge in InGaZnO₄"}, "standard_errors": {}, "definitions": {"valence_offset_eV": "The film's valence edge less the substrate's.", "conduction_offset_eV": "The film's conduction edge less the substrate's.", "work_of_separation_J_per_m2": "The energy to part the interface into two relaxed slabs, with the film still strained.", "shortest_distance_across_A": "The shortest distance between an atom of the substrate and one of the film.", "interface_dipole_eV": "How far joining raises the film's levels against the substrate's, from where a common vacuum level puts them."}, "search": ["the learned potential PET-MAD, with D3's dispersion, relaxed 32 placings, and has a work of separation of 0.91 J/m² for this one", "ZnPdF₆ ends, before relaxing and in one cell of its face, in F, F₂ at 1.2 Å, ZnPd at 1.7 Å, F₂ at 2.3 Å (the cut goes through a plane of F₂, and leaves it partly filled, with F)", "InGaZnO₄ ends, before relaxing and in one cell of its face, in InGaZnO₄, InGaZnO₄ at 1.7 Å"], "other_endings": [], "bonding": "shortest distance across 1.84 Å (Ga–F, the film's atom first); contacts within 1.17 times their covalent radii and 0.7 Å of both atoms' shortest: Ga–F 1.9 per nm² at 1.84–1.95 Å, O–Pd 1.0 per nm² at 1.96 Å, Zn–F 1.0 per nm² at 2.07 Å, In–F 2.9 per nm² at 2.17–2.21 Å", "structure": {"cell_A": [[-9.729, 0.0, 0.0], [-4.864, -10.693, 0.0], [0.0, 0.0, 53.76]], "symbols": "F F F Zn Pd F F F F F F Zn Pd F F F F F F Zn Pd F F F F F F Zn Pd F F F F F F Zn Pd F F F F F F Zn Pd F F F F F F Zn Pd F F F F F F Zn Pd F F F F F F Zn Pd F F F F F F Zn Pd F F F F F F Zn Pd F F F F F F Zn Pd F F F F F F Zn Pd F F F F F F Zn Pd F F F F F F Zn Pd F F F F F F Zn Pd F F F F F F Zn Pd F F F F F F Zn Pd F F F F F F Zn Pd F F F F F F Zn Pd F F F F F F Zn Pd F F F F F F Zn Pd F F F F F F Zn Pd F F F F F F Zn Pd F F F Zn In Ga O O O O Zn In Ga O O O O Zn In Ga O O O O Zn In Ga O O O O Zn In Ga O O O O Zn In Ga O O O O Zn In Ga O O O O Zn In Ga O O O O Zn In Ga O O O O Zn In Ga O O O O Zn In Ga O O O O Zn In Ga O O O O Zn In Ga O O O O Zn In Ga O O O O Zn In Ga O O O O Zn In Ga O O O O Zn In Ga O O O O Zn In Ga O O O O Zn In Ga O O O O Zn In Ga O O O O Zn In Ga O O O O Zn In Ga O O O O", "substrate_atoms": 192, "positions_from_the_learned_potential_A": [[-9.03, -2.83, 7.33], [-6.42, -2.01, 8.48], [-5.75, -4.67, 8.47], [-7.23, -0.39, 9.22], [-9.74, -3.04, 9.03], [-8.9, -1.39, 9.57], [-8.2, -4.06, 9.56], [-5.62, -3.28, 10.84], [-6.48, -0.59, 11.02], [-8.84, -5.2, 12.13], [-8.1, -2.48, 12.16], [-9.74, -3.5, 12.69], [-7.29, -0.83, 12.74], [-6.5, -4.52, 13.29], [-5.73, -1.79, 13.3], [-8.06, -1.07, 14.47], [-8.96, -3.73, 14.57], [-6.43, -3.0, 15.74], [-5.66, -0.28, 15.76], [-7.3, -1.29, 16.31], [-9.73, -3.97, 16.31], [-8.93, -2.31, 16.87], [-8.17, -4.93, 16.89], [-5.63, -4.2, 18.06], [-6.53, -1.52, 18.15], [-8.86, -0.79, 19.32], [-8.09, -3.41, 19.34], [-9.73, -4.43, 19.9], [-7.3, -1.75, 19.9], [-6.5, -0.09, 20.46], [-5.73, -2.71, 20.47], [-8.06, -1.99, 21.64], [-8.96, -4.65, 21.74], [-6.43, -3.93, 22.91], [-5.66, -1.2, 22.92], [-7.3, -2.22, 23.47], [-9.73, -4.89, 23.47], [-8.92, -3.23, 24.04], [-8.15, -0.5, 24.06], [-5.56, -5.17, 25.27], [-6.47, -2.52, 25.33], [-8.72, -1.72, 26.42], [-8.14, -4.51, 26.45], [-10.0, -5.52, 26.98], [-7.3, -2.87, 27.02], [-6.44, -1.24, 27.66], [-5.82, -3.88, 27.86], [-8.18, -3.29, 28.69], [-4.17, -2.83, 7.33], [-1.56, -2.01, 8.48], [-10.61, -4.67, 8.47], [-2.36, -0.39, 9.22], [-4.88, -3.04, 9.03], [-4.03, -1.39, 9.57], [-3.33, -4.06, 9.56], [-10.48, -3.28, 10.84], [-1.61, -0.59, 11.02], [-3.97, -5.2, 12.13], [-3.23, -2.48, 12.16], [-4.88, -3.5, 12.69], [-2.43, -0.83, 12.74], [-11.37, -4.52, 13.29], [-0.87, -1.79, 13.3], [-3.2, -1.07, 14.47], [-4.1, -3.73, 14.57], [-1.56, -3.0, 15.74], [-0.8, -0.28, 15.76], [-2.43, -1.29, 16.31], [-4.86, -3.97, 16.31], [-4.07, -2.31, 16.87], [-3.3, -4.93, 16.89], [-10.5, -4.2, 18.06], [-1.66, -1.52, 18.15], [-4.0, -0.79, 19.32], [-3.23, -3.41, 19.34], [-4.86, -4.43, 19.9], [-2.43, -1.75, 19.9], [-1.64, -0.09, 20.46], [-10.6, -2.71, 20.47], [-3.2, -1.99, 21.64], [-4.1, -4.65, 21.74], [-11.29, -3.93, 22.91], [-0.8, -1.2, 22.92], [-2.44, -2.21, 23.46], [-4.85, -4.9, 23.49], [-4.04, -3.27, 24.08], [-3.33, -0.52, 24.1], [-10.59, -5.15, 25.16], [-1.74, -2.41, 25.31], [-3.97, -1.71, 26.84], [-3.13, -4.35, 26.77], [-4.71, -5.42, 27.0], [-2.27, -2.62, 27.15], [-1.37, -0.99, 27.64], [-10.36, -3.52, 27.36], [-2.78, -2.72, 29.01], [-9.03, -8.18, 7.33], [-6.42, -7.36, 8.48], [-5.75, -10.02, 8.47], [-7.23, -5.74, 9.22], [-9.74, -8.38, 9.03], [-8.9, -6.73, 9.57], [-8.2, -9.41, 9.56], [-5.62, -8.62, 10.84], [-6.48, -5.94, 11.02], [-8.84, -10.55, 12.13], [-8.1, -7.83, 12.16], [-9.74, -8.85, 12.69], [-7.29, -6.18, 12.74], [-6.5, -9.87, 13.29], [-5.73, -7.14, 13.3], [-8.06, -6.41, 14.47], [-8.96, -9.08, 14.57], [-6.43, -8.35, 15.74], [-5.66, -5.62, 15.76], [-7.3, -6.64, 16.31], [-9.73, -9.31, 16.31], [-8.93, -7.65, 16.87], [-8.17, -10.27, 16.89], [-5.63, -9.55, 18.06], [-6.53, -6.86, 18.15], [-8.86, -6.14, 19.32], [-8.09, -8.76, 19.34], [-9.73, -9.77, 19.9], [-7.3, -7.1, 19.9], [-6.5, -5.44, 20.46], [-5.73, -8.06, 20.47], [-8.06, -7.34, 21.64], [-8.96, -10.0, 21.74], [-6.43, -9.27, 22.91], [-5.66, -6.54, 22.92], [-7.31, -7.56, 23.46], [-9.73, -10.24, 23.48], [-8.96, -8.58, 24.07], [-8.18, -5.87, 24.08], [-5.56, -10.47, 25.26], [-6.67, -7.85, 25.34], [-8.86, -7.16, 26.94], [-8.15, -9.75, 26.86], [-4.97, -0.06, 27.03], [-7.19, -8.08, 27.18], [-6.34, -6.39, 27.55], [-5.53, -8.98, 27.55], [-7.55, -8.34, 29.07], [-4.17, -8.18, 7.33], [-11.29, -7.36, 8.48], [-10.61, -10.02, 8.47], [-12.09, -5.74, 9.22], [-4.88, -8.38, 9.03], [-4.03, -6.73, 9.57], [-13.06, -9.41, 9.56], [-10.48, -8.62, 10.84], [-11.34, -5.94, 11.02], [-13.7, -10.55, 12.13], [-12.96, -7.83, 12.16], [-4.88, -8.85, 12.69], [-12.16, -6.18, 12.74], [-11.37, -9.87, 13.29], [-10.6, -7.14, 13.3], [-3.2, -6.41, 14.47], [-13.83, -9.08, 14.57], [-11.29, -8.35, 15.74], [-10.52, -5.62, 15.76], [-12.16, -6.64, 16.31], [-4.86, -9.31, 16.31], [-4.07, -7.65, 16.87], [-13.03, -10.27, 16.89], [-10.5, -9.55, 18.06], [-11.39, -6.86, 18.15], [-4.0, -6.14, 19.32], [-12.96, -8.76, 19.34], [-4.86, -9.77, 19.9], [-12.16, -7.1, 19.9], [-11.37, -5.44, 20.46], [-10.6, -8.06, 20.47], [-12.93, -7.34, 21.64], [-13.83, -10.0, 21.74], [-11.29, -9.27, 22.91], [-10.52, -6.54, 22.92], [-12.16, -7.55, 23.41], [-4.84, -10.24, 23.48], [-3.99, -8.59, 24.05], [-3.32, -5.92, 24.11], [-10.51, -10.38, 25.26], [-11.44, -7.07, 26.73], [-3.99, -6.86, 28.21], [-12.77, -9.23, 26.56], [-14.26, -10.6, 26.93], [-12.24, -8.27, 28.23], [-10.9, -5.42, 28.71], [-10.54, -9.42, 28.42], [-13.35, -10.45, 28.74], [-2.42, -0.81, 46.05], [-7.16, -3.41, 46.18], [-8.88, -0.78, 46.16], [-9.35, -2.59, 46.31], [-5.64, -10.59, 46.35], [-7.07, -1.31, 46.43], [-4.15, -0.1, 46.32], [-3.47, -3.91, 44.83], [-5.58, -0.91, 44.85], [-12.52, -8.61, 44.75], [-13.3, -10.33, 44.68], [-4.61, -7.71, 44.85], [-8.28, -4.14, 44.52], [-5.37, -3.1, 44.84], [-2.27, -1.25, 43.11], [-6.73, -3.65, 43.11], [-8.81, -0.58, 43.1], [-9.7, -2.27, 43.13], [-5.83, -10.42, 43.16], [-7.0, -1.44, 43.15], [-4.13, -0.52, 43.14], [-3.5, -3.94, 41.53], [-5.57, -0.96, 41.53], [-12.45, -8.59, 41.53], [-13.26, -10.33, 41.53], [-4.58, -7.8, 41.53], [-8.2, -4.07, 41.53], [-5.37, -3.18, 41.53], [-2.28, -1.26, 39.91], [-6.79, -3.63, 39.91], [-8.81, -0.57, 39.91], [-9.61, -2.31, 39.91], [-5.8, -10.47, 39.91], [-6.99, -1.4, 39.91], [-4.15, -0.5, 39.91], [-3.5, -3.94, 38.3], [-5.57, -0.96, 38.3], [-12.45, -8.59, 38.3], [-13.26, -10.33, 38.3], [-4.58, -7.8, 38.3], [-8.2, -4.07, 38.3], [-5.37, -3.18, 38.3], [-2.28, -1.26, 36.68], [-6.79, -3.63, 36.68], [-8.81, -0.57, 36.68], [-9.61, -2.31, 36.68], [-5.8, -10.47, 36.68], [-6.99, -1.4, 36.68], [-4.15, -0.5, 36.68], [-3.5, -3.94, 35.07], [-5.57, -0.96, 35.07], [-12.45, -8.59, 35.07], [-13.26, -10.33, 35.07], [-4.58, -7.8, 35.07], [-8.2, -4.07, 35.07], [-5.37, -3.18, 35.07], [-2.33, -1.22, 33.49], [-6.79, -3.62, 33.44], [-8.78, -0.6, 33.47], [-9.61, -2.31, 33.5], [-5.81, -10.47, 33.49], [-6.97, -1.42, 33.48], [-4.17, -0.46, 33.48], [-3.5, -3.96, 31.88], [-5.52, -0.95, 31.74], [-12.47, -8.67, 31.81], [-13.27, -10.35, 31.9], [-4.58, -7.81, 31.82], [-8.24, -4.06, 31.85], [-5.32, -3.16, 31.84], [-2.18, -1.28, 30.32], [-6.8, -3.6, 30.3], [-8.84, -0.73, 30.34], [-9.93, -2.24, 30.36], [-5.76, -10.55, 30.39], [-7.11, -1.55, 30.45], [-3.95, -0.35, 30.37], [-4.85, -6.16, 46.05], [-9.59, -8.76, 46.18], [-11.31, -6.13, 46.16], [-11.78, -7.93, 46.31], [-3.21, -5.24, 46.35], [-9.5, -6.66, 46.43], [-6.59, -5.45, 46.32], [-5.91, -9.25, 44.83], [-8.01, -6.26, 44.85], [-10.09, -3.26, 44.75], [-10.87, -4.98, 44.68], [-2.18, -2.37, 44.85], [-10.71, -9.49, 44.52], [-7.81, -8.44, 44.84], [-4.7, -6.6, 43.11], [-9.16, -9.0, 43.11], [-11.24, -5.93, 43.1], [-12.14, -7.62, 43.13], [-3.4, -5.07, 43.16], [-9.43, -6.79, 43.15], [-6.56, -5.87, 43.14], [-5.93, -9.28, 41.53], [-8.0, -6.31, 41.53], [-10.02, -3.24, 41.53], [-10.83, -4.99, 41.53], [-2.15, -2.45, 41.53], [-10.64, -9.42, 41.53], [-7.8, -8.52, 41.53], [-4.72, -6.61, 39.91], [-9.22, -8.98, 39.91], [-11.24, -5.91, 39.91], [-12.05, -7.66, 39.91], [-3.36, -5.13, 39.91], [-9.42, -6.75, 39.91], [-6.58, -5.85, 39.91], [-5.93, -9.28, 38.3], [-8.0, -6.31, 38.3], [-10.02, -3.24, 38.3], [-10.83, -4.99, 38.3], [-2.15, -2.45, 38.3], [-10.64, -9.42, 38.3], [-7.8, -8.52, 38.3], [-4.72, -6.61, 36.68], [-9.22, -8.98, 36.68], [-11.24, -5.91, 36.68], [-12.05, -7.66, 36.68], [-3.36, -5.13, 36.68], [-9.42, -6.75, 36.68], [-6.58, -5.85, 36.68], [-5.93, -9.28, 35.07], [-8.0, -6.31, 35.07], [-10.02, -3.24, 35.07], [-10.83, -4.99, 35.07], [-2.15, -2.45, 35.07], [-10.64, -9.42, 35.07], [-7.8, -8.52, 35.07], [-4.74, -6.62, 33.46], [-9.23, -8.95, 33.45], [-11.24, -5.95, 33.48], [-12.06, -7.7, 33.42], [-3.39, -5.17, 33.52], [-9.43, -6.76, 33.51], [-6.59, -5.83, 33.46], [-5.96, -9.3, 31.84], [-8.03, -6.28, 31.76], [-10.06, -3.25, 31.89], [-10.79, -4.98, 31.94], [-2.24, -2.47, 31.97], [-10.66, -9.47, 31.84], [-7.76, -8.48, 31.92], [-4.78, -6.44, 30.43], [-9.18, -8.98, 30.3], [-11.25, -6.03, 30.38], [-12.1, -7.78, 30.13], [-3.27, -5.3, 30.51], [-9.6, -6.94, 30.5], [-6.5, -5.65, 30.36]], "relaxed_positions_A": [[-9.03, -2.83, 7.33], [-6.42, -2.01, 8.48], [-5.75, -4.67, 8.47], [-7.23, -0.39, 9.22], [-9.74, -3.04, 9.03], [-8.9, -1.39, 9.57], [-8.2, -4.06, 9.56], [-5.62, -3.28, 10.84], [-6.48, -0.59, 11.02], [-8.84, -5.2, 12.13], [-8.1, -2.48, 12.16], [-9.74, -3.5, 12.69], [-7.29, -0.83, 12.74], [-6.5, -4.52, 13.29], [-5.73, -1.79, 13.3], [-8.06, -1.07, 14.47], [-8.96, -3.73, 14.57], [-6.43, -3.0, 15.74], [-5.66, -0.28, 15.76], [-7.3, -1.29, 16.31], [-9.73, -3.97, 16.31], [-8.93, -2.31, 16.87], [-8.17, -4.93, 16.89], [-5.63, -4.2, 18.06], [-6.53, -1.52, 18.15], [-8.86, -0.79, 19.32], [-8.09, -3.41, 19.34], [-9.73, -4.43, 19.9], [-7.3, -1.75, 19.9], [-6.5, -0.09, 20.46], [-5.73, -2.71, 20.47], [-8.06, -1.99, 21.64], [-8.96, -4.65, 21.74], [-6.43, -3.93, 22.91], [-5.66, -1.2, 22.92], [-7.3, -2.23, 23.48], [-9.73, -4.89, 23.49], [-8.94, -3.24, 24.05], [-8.15, -0.49, 24.03], [-5.53, -5.16, 25.29], [-6.47, -2.51, 25.29], [-8.75, -1.66, 26.36], [-8.18, -4.44, 26.46], [-10.01, -5.51, 27.15], [-7.34, -2.8, 26.99], [-6.5, -1.15, 27.57], [-5.86, -3.78, 27.85], [-8.22, -3.14, 28.65], [-4.17, -2.83, 7.33], [-1.56, -2.01, 8.48], [-10.61, -4.67, 8.47], [-2.36, -0.39, 9.22], [-4.88, -3.04, 9.03], [-4.03, -1.39, 9.57], [-3.33, -4.06, 9.56], [-10.48, -3.28, 10.84], [-1.61, -0.59, 11.02], [-3.97, -5.2, 12.13], [-3.23, -2.48, 12.16], [-4.88, -3.5, 12.69], [-2.43, -0.83, 12.74], [-11.37, -4.52, 13.29], [-0.87, -1.79, 13.3], [-3.2, -1.07, 14.47], [-4.1, -3.73, 14.57], [-1.56, -3.0, 15.74], [-0.8, -0.28, 15.76], [-2.43, -1.29, 16.31], [-4.86, -3.97, 16.31], [-4.07, -2.31, 16.87], [-3.3, -4.93, 16.89], [-10.5, -4.2, 18.06], [-1.66, -1.52, 18.15], [-4.0, -0.79, 19.32], [-3.23, -3.41, 19.34], [-4.86, -4.43, 19.9], [-2.43, -1.75, 19.9], [-1.64, -0.09, 20.46], [-10.6, -2.71, 20.47], [-3.2, -1.99, 21.64], [-4.1, -4.65, 21.74], [-11.29, -3.93, 22.91], [-0.8, -1.2, 22.92], [-2.44, -2.21, 23.46], [-4.85, -4.9, 23.5], [-4.05, -3.26, 24.06], [-3.33, -0.51, 24.08], [-10.53, -5.26, 25.21], [-1.78, -2.36, 25.28], [-3.99, -1.7, 26.87], [-3.18, -4.27, 26.76], [-4.81, -5.35, 27.12], [-2.29, -2.57, 27.13], [-1.36, -0.94, 27.61], [-10.37, -3.48, 27.22], [-2.71, -2.73, 28.99], [-9.03, -8.18, 7.33], [-6.42, -7.36, 8.48], [-5.75, -10.02, 8.47], [-7.23, -5.74, 9.22], [-9.74, -8.38, 9.03], [-8.9, -6.73, 9.57], [-8.2, -9.41, 9.56], [-5.62, -8.62, 10.84], [-6.48, -5.94, 11.02], [-8.84, -10.55, 12.13], [-8.1, -7.83, 12.16], [-9.74, -8.85, 12.69], [-7.29, -6.18, 12.74], [-6.5, -9.87, 13.29], [-5.73, -7.14, 13.3], [-8.06, -6.41, 14.47], [-8.96, -9.08, 14.57], [-6.43, -8.35, 15.74], [-5.66, -5.62, 15.76], [-7.3, -6.64, 16.31], [-9.73, -9.31, 16.31], [-8.93, -7.65, 16.87], [-8.17, -10.27, 16.89], [-5.63, -9.55, 18.06], [-6.53, -6.86, 18.15], [-8.86, -6.14, 19.32], [-8.09, -8.76, 19.34], [-9.73, -9.77, 19.9], [-7.3, -7.1, 19.9], [-6.5, -5.44, 20.46], [-5.73, -8.06, 20.47], [-8.06, -7.34, 21.64], [-8.96, -10.0, 21.74], [-6.43, -9.27, 22.91], [-5.66, -6.54, 22.92], [-7.31, -7.56, 23.46], [-9.73, -10.23, 23.48], [-8.96, -8.57, 24.05], [-8.18, -5.86, 24.06], [-5.59, -10.46, 25.22], [-6.63, -7.79, 25.27], [-8.94, -7.18, 26.75], [-8.04, -9.76, 26.66], [-4.91, -0.02, 27.06], [-7.25, -8.05, 27.08], [-6.57, -6.31, 27.47], [-5.56, -8.89, 27.46], [-7.63, -8.31, 28.93], [-4.17, -8.18, 7.33], [-11.29, -7.36, 8.48], [-10.61, -10.02, 8.47], [-12.09, -5.74, 9.22], [-4.88, -8.38, 9.03], [-4.03, -6.73, 9.57], [-13.06, -9.41, 9.56], [-10.48, -8.62, 10.84], [-11.34, -5.94, 11.02], [-13.7, -10.55, 12.13], [-12.96, -7.83, 12.16], [-4.88, -8.85, 12.69], [-12.16, -6.18, 12.74], [-11.37, -9.87, 13.29], [-10.6, -7.14, 13.3], [-3.2, -6.41, 14.47], [-13.83, -9.08, 14.57], [-11.29, -8.35, 15.74], [-10.52, -5.62, 15.76], [-12.16, -6.64, 16.31], [-4.86, -9.31, 16.31], [-4.07, -7.65, 16.87], [-13.03, -10.27, 16.89], [-10.5, -9.55, 18.06], [-11.39, -6.86, 18.15], [-4.0, -6.14, 19.32], [-12.96, -8.76, 19.34], [-4.86, -9.77, 19.9], [-12.16, -7.1, 19.9], [-11.37, -5.44, 20.46], [-10.6, -8.06, 20.47], [-12.93, -7.34, 21.64], [-13.83, -10.0, 21.74], [-11.29, -9.27, 22.91], [-10.52, -6.54, 22.92], [-12.16, -7.56, 23.41], [-4.86, -10.23, 23.47], [-4.02, -8.57, 24.03], [-3.29, -5.92, 24.11], [-10.5, -10.41, 25.24], [-11.46, -6.9, 27.4], [-4.23, -6.64, 28.35], [-12.8, -9.32, 26.51], [-14.31, -10.56, 26.94], [-12.39, -8.48, 28.28], [-10.44, -5.05, 29.0], [-10.21, -9.51, 28.47], [-13.31, -10.31, 28.79], [-2.4, -0.82, 46.04], [-7.14, -3.42, 46.17], [-8.87, -0.79, 46.15], [-9.34, -2.6, 46.3], [-5.62, -10.6, 46.34], [-7.06, -1.32, 46.42], [-4.14, -0.11, 46.31], [-3.46, -3.92, 44.82], [-5.56, -0.92, 44.83], [-12.5, -8.62, 44.74], [-13.28, -10.34, 44.66], [-4.59, -7.72, 44.84], [-8.26, -4.15, 44.51], [-5.36, -3.11, 44.82], [-2.25, -1.26, 43.09], [-6.71, -3.66, 43.1], [-8.79, -0.59, 43.09], [-9.69, -2.28, 43.12], [-5.81, -10.43, 43.15], [-6.98, -1.45, 43.13], [-4.11, -0.53, 43.13], [-3.48, -3.95, 41.51], [-5.55, -0.97, 41.51], [-12.44, -8.6, 41.51], [-13.25, -10.34, 41.51], [-4.56, -7.81, 41.51], [-8.19, -4.08, 41.51], [-5.35, -3.19, 41.51], [-2.27, -1.27, 39.9], [-6.77, -3.64, 39.9], [-8.79, -0.58, 39.9], [-9.6, -2.32, 39.9], [-5.78, -10.48, 39.9], [-6.97, -1.41, 39.9], [-4.13, -0.51, 39.9], [-3.48, -3.95, 38.29], [-5.55, -0.97, 38.28], [-12.44, -8.6, 38.28], [-13.25, -10.34, 38.28], [-4.56, -7.81, 38.29], [-8.19, -4.08, 38.29], [-5.35, -3.19, 38.28], [-2.27, -1.27, 36.67], [-6.77, -3.64, 36.67], [-8.79, -0.58, 36.67], [-9.6, -2.32, 36.67], [-5.78, -10.48, 36.67], [-6.97, -1.41, 36.67], [-4.13, -0.51, 36.67], [-3.48, -3.95, 35.06], [-5.55, -0.97, 35.06], [-12.44, -8.6, 35.06], [-13.25, -10.34, 35.06], [-4.56, -7.81, 35.06], [-8.19, -4.08, 35.06], [-5.35, -3.19, 35.06], [-2.31, -1.22, 33.51], [-6.77, -3.63, 33.45], [-8.76, -0.61, 33.48], [-9.61, -2.32, 33.47], [-5.79, -10.49, 33.48], [-6.95, -1.44, 33.45], [-4.15, -0.49, 33.47], [-3.48, -3.99, 31.87], [-5.49, -0.98, 31.75], [-12.44, -8.64, 31.78], [-13.26, -10.32, 31.92], [-4.57, -7.79, 31.79], [-8.24, -4.06, 31.83], [-5.31, -3.17, 31.82], [-2.06, -1.26, 30.43], [-6.81, -3.58, 30.3], [-8.82, -0.67, 30.39], [-9.94, -2.18, 30.4], [-5.71, -10.46, 30.34], [-7.1, -1.5, 30.41], [-3.83, -0.43, 30.41], [-4.83, -6.17, 46.04], [-9.58, -8.77, 46.17], [-11.3, -6.14, 46.15], [-11.77, -7.94, 46.3], [-3.19, -5.25, 46.34], [-9.49, -6.67, 46.42], [-6.57, -5.46, 46.31], [-5.89, -9.26, 44.82], [-7.99, -6.27, 44.83], [-10.07, -3.27, 44.74], [-10.85, -4.99, 44.66], [-2.16, -2.38, 44.84], [-10.7, -9.5, 44.51], [-7.79, -8.45, 44.82], [-4.68, -6.61, 43.09], [-9.14, -9.01, 43.1], [-11.22, -5.94, 43.09], [-12.12, -7.63, 43.12], [-3.38, -5.08, 43.15], [-9.41, -6.8, 43.13], [-6.55, -5.88, 43.13], [-5.92, -9.29, 41.51], [-7.99, -6.32, 41.51], [-10.01, -3.25, 41.51], [-10.82, -5.0, 41.51], [-2.13, -2.46, 41.51], [-10.62, -9.43, 41.51], [-7.78, -8.53, 41.51], [-4.7, -6.62, 39.9], [-9.2, -8.99, 39.9], [-11.22, -5.92, 39.9], [-12.03, -7.67, 39.9], [-3.35, -5.14, 39.9], [-9.4, -6.76, 39.9], [-6.57, -5.86, 39.9], [-5.92, -9.29, 38.29], [-7.99, -6.32, 38.28], [-10.01, -3.25, 38.28], [-10.82, -5.0, 38.28], [-2.13, -2.46, 38.29], [-10.62, -9.43, 38.29], [-7.78, -8.53, 38.28], [-4.7, -6.62, 36.67], [-9.2, -8.99, 36.67], [-11.22, -5.92, 36.67], [-12.03, -7.67, 36.67], [-3.35, -5.14, 36.67], [-9.4, -6.76, 36.67], [-6.57, -5.86, 36.67], [-5.92, -9.29, 35.06], [-7.99, -6.32, 35.06], [-10.01, -3.25, 35.06], [-10.82, -5.0, 35.06], [-2.13, -2.46, 35.06], [-10.62, -9.43, 35.06], [-7.78, -8.53, 35.06], [-4.74, -6.63, 33.44], [-9.21, -8.97, 33.45], [-11.2, -5.96, 33.47], [-12.04, -7.7, 33.41], [-3.37, -5.17, 33.5], [-9.4, -6.78, 33.48], [-6.58, -5.84, 33.43], [-5.91, -9.28, 31.85], [-8.0, -6.3, 31.74], [-10.04, -3.28, 31.88], [-10.78, -5.0, 31.93], [-2.23, -2.49, 31.98], [-10.63, -9.49, 31.81], [-7.72, -8.5, 31.89], [-4.74, -6.43, 30.35], [-9.13, -9.04, 30.31], [-11.2, -6.06, 30.34], [-12.09, -7.81, 30.09], [-3.2, -5.3, 30.49], [-9.57, -7.0, 30.49], [-6.48, -5.63, 30.33]], "largest_force_eV_per_A": 0.05}, "notes_on_the_results": {"warnings": ["The slab of ZnPdF₆ carries a field, by which its levels are put 0.12 eV lower at the interface than in its middle. The values are less sure for that.", "ZnPdF₆'s bare levels, and so the dipole, are those of its partly filled plane, and may be far from a real surface's. So may the line-up, where the crystals hardly bond.", "The joined cell has rearranged, moving an atom of F in ZnPdF₆ by 2.3 Å, and another search could end elsewhere.", "The crystals have begun to react or mix, and the values include that. These atoms have lost at least half of their shortest bonds to their own crystal, and are bonded to the other: 1 F of ZnPdF₆ (from Pd to Ga)."]}, "run_times": ["structure search with the learned potential PET-MAD and D3 (346 atoms): 1,205 s on 16 vCPUs (AMD EPYC).", "r²SCAN+rVV10 potentials and edges of a bulk crystal in our DFT code, 2 runs (7 to 8 atoms): 7 to 8 s each on 16 vCPUs (AMD EPYC).", "HSE06 band edges of a bulk crystal in our DFT code, 2 runs (7 to 8 atoms): 10 to 15 s each on 16 vCPUs (AMD EPYC).", "r²SCAN+rVV10 relaxation of a slab in our DFT code, 3 runs (154 to 346 atoms): 158 to 2,256 s each on 16 vCPUs (AMD EPYC, Intel Xeon).", "r²SCAN+rVV10 single point of a slab in our DFT code (346 atoms): 1,357 s on 60 vCPUs (Intel Xeon).", "r²SCAN+rVV10 single point of a slab in our DFT code, 2 runs (154 to 192 atoms): 100 to 173 s each on 16 vCPUs (AMD EPYC)."]}